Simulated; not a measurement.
{"material": "Pnma LaInO₃(001) on Pm-3m SrZrO₃(110)", "family": "junctions of semiconductors and insulators", "design": {"substrate": "SrZrO3 Pm-3m", "film": "LaInO3", "fit": 1}, "method": "One abrupt interface between two stoichiometric slabs in vacuum, at 0 K, with the film strained to the substrate. Indices are on the axes of each space group's standard setting. Each crystal was relaxed beforehand in r²SCAN+rVV10 in VASP. The learned potential PET-MAD ranked its faces and endings, and with D3 chose the arrangement, and but for magnetic metals and some other magnets set the film's thinning and inner displacements and each slab's far face, which DFT holds as they are. r²SCAN+rVV10 in our DFT code (PAW, 480 eV, dipole correction) relaxed up to 6 Å on each side of the interface, and the same atoms of each slab alone, for up to three pairs of endings. The values are those of the pair with the highest work of separation less the cost of its two cuts, which is the potential's less what the bare slabs gain in DFT. Band edges are those of the unstrained bulk crystals in HSE06, plus any spin–orbit shift from r²SCAN in VASP, lined up by the atoms' potentials in each slab's middle, and followed to the interface along any field there.", "check_against_measurements": {"summary": "The valence offsets were compared with published measurements on 103 pairs, whatever face was measured, and the conduction offsets on 40, many of them derived from measured gaps. They were 0.91 and 0.93 eV off (root mean square). Half of the valence offsets were within 0.38 eV, but 19 missed by over 1 eV, and the worst by 3.9 eV. Sorted afterwards, those with a face that is said to be made neutral by a partly filled plane, or with a warning of a field, did no better than predicting no change, and those with a gap of over 6 eV were about 1.2 eV off. The work and the dipole are unchecked. About a fifth of the library was added after this comparison: most of its magnets, ordered alloys and semimetals, every crystal of over 24 atoms, and those with Pr, Nd or a noble gas.", "properties": {"valence offset": {"bar": "missed, with a mean error in a change of 0.92 eV, against a bar of 0.35 and 1.76 for predicting no change", "least_change_taken_as_resolved": "0.95 eV"}, "conduction offset": {"bar": "missed, with a mean error in a change of 0.70 eV, against a bar of 0.35 and 1.42 for predicting no change", "least_change_taken_as_resolved": "0.95 eV"}}}, "warnings": ["Nothing tests how far the two crystals would react in time, or whether this interface could be grown. Other faces, endings or oxygen contents can give very different values."], "caution": "Some of these results are doubtful; see the notes after them.", "substrate": {"formula": "SrZrO3", "space_group": "Pm-3m", "lattice_lengths_A": [4.14, 4.14, 4.14], "face": "(110)", "cells_in_the_ending": 1, "outer_planes_before_relaxing": "O, SrZrO at 1.5 Å, O₂ at 2.9 Å (the cut goes through a plane of O₂, and leaves it partly filled, with O)", "on_the_relaxed_bare_face": "each element's outermost atom lies at a depth of 0.0 Å for O, 0.9 Å for Sr and 0.9 Å for Zr", "hse06_gap_eV": 4.85, "r2scan_rvv10_gap_without_spin_orbit_coupling_eV": 3.9, "spin_orbit_coupling_included": true, "bare_ionisation_energy_eV": 7.03, "bare_electron_affinity_eV": 2.18}, "film": {"formula": "LaInO3", "space_group": "Pnma", "lattice_lengths_A": [5.941, 8.227, 5.723], "face": "(001)", "cells_in_the_ending": 1, "outer_planes_before_relaxing": "O₂, O at 0.5 Å, La₂In₂ at 1.1 Å, O at 1.8 Å", "on_the_relaxed_bare_face": "each element's outermost atom lies at a depth of 0.0 Å for O, 0.8 Å for La and 0.9 Å for In", "note": "The lattice lengths are the unstrained crystal's, and the bare levels the strained film's.", "hse06_gap_eV": 4.35, "r2scan_rvv10_gap_without_spin_orbit_coupling_eV": 3.51, "spin_orbit_coupling_included": true, "bare_ionisation_energy_eV": 6.52, "bare_electron_affinity_eV": 2.17}, "fit": "1 cell of LaInO₃(001) on 2 of SrZrO₃(110), with [100] along [1-10], in 48.5 Å² and 140 atoms; the film is strained by +0.6% and −1.5% in the plane and +0.4% along its normal", "values": {"valence_offset_eV": 0.4, "conduction_offset_eV": -0.1, "work_of_separation_J_per_m2": 2.96, "shortest_distance_across_A": 2.1, "interface_dipole_eV": -0.11, "alignment": "between types I and II, as the two conduction edges are nearly level"}, "standard_errors": {}, "definitions": {"valence_offset_eV": "The film's valence edge less the substrate's.", "conduction_offset_eV": "The film's conduction edge less the substrate's.", "work_of_separation_J_per_m2": "The energy to part the interface into two relaxed slabs, with the film still strained.", "shortest_distance_across_A": "The shortest distance between an atom of the substrate and one of the film.", "interface_dipole_eV": "How far joining raises the film's levels against the substrate's, from where a common vacuum level puts them."}, "search": ["the learned potential PET-MAD, with D3's dispersion, relaxed 32 placings, and has a work of separation of 2.92 J/m² for this one", "SrZrO₃ ends, before relaxing and in one cell of its face, in O, SrZrO at 1.5 Å, O₂ at 2.9 Å (the cut goes through a plane of O₂, and leaves it partly filled, with O)", "LaInO₃ ends, before relaxing and in one cell of its face, in O₂, O at 0.5 Å, La₂In₂ at 1.1 Å, O at 1.8 Å"], "other_endings": [], "bonding": "shortest distance across 2.10 Å (O–Zr, the film's atom first); contacts within 1.17 times their covalent radii and 0.7 Å of both atoms' shortest: O–Zr 4.1 per nm² at 2.10 Å, In–O 4.1 per nm² at 2.14 Å, O–Sr 2.1 per nm² at 2.43 Å, La–O 6.2 per nm² at 2.47–2.67 Å", "structure": {"cell_A": [[0.0, 5.855, 0.0], [-8.28, 0.0, 0.0], [0.0, 0.0, 53.76]], "symbols": "O Sr Zr O O O Sr Zr O O O Sr Zr O O O Sr Zr O O O Sr Zr O O O Sr Zr O O O Sr Zr O O O Sr Zr O O O Sr Zr O O O Sr Zr O O O Sr Zr O O O Sr Zr O O O Sr Zr O O O Sr Zr O O O O O La In In La O O O O O O La In In La O O O O O O La In In La O O O O O O La In In La O O O O O O La In In La O O O O O O La In In La O O O O O O La In In La O O O", "substrate_atoms": 70, "positions_from_the_learned_potential_A": [[-2.07, 4.83, 7.21], [-4.14, 0.12, 8.07], [-2.07, 3.13, 8.12], [-4.14, 2.68, 7.92], [-2.07, 1.16, 9.28], [-2.07, 4.01, 9.88], [-4.14, 3.08, 11.17], [-2.07, 0.03, 10.96], [-4.14, 5.76, 11.0], [-2.07, 4.39, 12.48], [-2.07, 1.46, 12.48], [-4.14, 0.0, 13.94], [-2.07, 2.93, 13.94], [-4.14, 2.93, 13.94], [-2.07, 1.46, 15.4], [-2.07, 4.39, 15.4], [-4.14, 2.93, 16.87], [-2.07, 0.0, 16.87], [-4.14, 0.0, 16.87], [-2.07, 4.39, 18.33], [-2.07, 1.46, 18.33], [-4.14, 0.0, 19.79], [-2.07, 2.93, 19.79], [-4.14, 2.93, 19.79], [-2.07, 1.46, 21.26], [-2.07, 4.39, 21.26], [-4.14, 2.88, 22.57], [-2.12, 5.84, 22.74], [-4.14, 0.12, 22.44], [-2.45, 4.19, 23.99], [-2.3, 1.24, 24.39], [-4.14, 5.69, 25.52], [-2.05, 2.95, 25.59], [-4.14, 3.0, 26.11], [-1.62, 4.57, 26.79], [-6.21, 4.83, 7.21], [-8.28, 0.12, 8.07], [-6.21, 3.13, 8.12], [-8.28, 2.68, 7.92], [-6.21, 1.16, 9.28], [-6.21, 4.01, 9.88], [-0.0, 3.08, 11.17], [-6.21, 0.03, 10.96], [-8.28, 5.76, 11.0], [-6.21, 4.39, 12.48], [-6.21, 1.46, 12.48], [0.0, 0.0, 13.94], [-6.21, 2.93, 13.94], [0.0, 2.93, 13.94], [-6.21, 1.46, 15.4], [-6.21, 4.39, 15.4], [0.0, 2.93, 16.87], [-6.21, 0.0, 16.87], [0.0, 0.0, 16.87], [-6.21, 4.39, 18.33], [-6.21, 1.46, 18.33], [0.0, 0.0, 19.79], [-6.21, 2.93, 19.79], [0.0, 2.93, 19.79], [-6.21, 1.46, 21.26], [-6.21, 4.39, 21.26], [-8.28, 3.06, 22.57], [-6.16, 5.84, 22.74], [-8.28, 5.74, 22.91], [-5.83, 4.19, 23.99], [-5.98, 1.24, 24.39], [-0.0, 0.23, 25.6], [-6.23, 2.95, 25.59], [-0.0, 2.83, 25.07], [-6.66, 4.57, 26.78], [-2.24, 3.87, 46.55], [-6.02, 3.86, 46.54], [-8.27, 5.64, 46.09], [-4.13, 2.83, 45.74], [-6.22, 5.74, 45.63], [-2.05, 5.74, 45.63], [-8.27, 3.22, 45.8], [-4.14, 0.34, 45.36], [-1.6, 1.74, 44.6], [-6.68, 1.74, 44.6], [-1.71, 4.76, 43.77], [-6.56, 4.76, 43.77], [-4.13, 3.19, 43.47], [-8.27, 0.3, 42.94], [-6.22, 2.9, 42.82], [-2.05, 2.9, 42.82], [-4.13, 5.53, 42.71], [-8.27, 2.65, 42.17], [-2.6, 1.18, 41.66], [-5.67, 1.18, 41.66], [-2.56, 4.09, 41.08], [-5.71, 4.08, 41.07], [-8.27, 5.6, 40.59], [-4.14, 2.61, 40.03], [-6.2, 5.85, 39.94], [-2.06, 5.85, 39.94], [-8.27, 3.23, 39.85], [-4.14, 0.24, 39.29], [-1.56, 1.75, 38.81], [-6.7, 1.76, 38.81], [-1.56, 4.68, 38.2], [-6.7, 4.69, 38.19], [-4.14, 3.17, 37.72], [-8.27, 0.3, 37.15], [-6.2, 2.92, 37.07], [-2.06, 2.92, 37.07], [-4.14, 5.54, 36.98], [-8.27, 2.67, 36.42], [-2.56, 1.16, 35.93], [-5.71, 1.15, 35.94], [-2.56, 4.09, 35.33], [-5.71, 4.08, 35.32], [-8.27, 5.6, 34.84], [-4.14, 2.61, 34.28], [-6.2, 5.85, 34.19], [-2.06, 5.85, 34.19], [-8.27, 3.23, 34.11], [-4.14, 0.24, 33.54], [-1.56, 1.75, 33.06], [-6.7, 1.76, 33.06], [-1.55, 4.68, 32.47], [-6.71, 4.68, 32.46], [-4.14, 3.17, 31.98], [-8.27, 0.31, 31.41], [-6.2, 2.93, 31.33], [-2.07, 2.93, 31.34], [-4.13, 5.55, 31.21], [-8.27, 2.68, 30.7], [-2.54, 1.17, 30.2], [-5.73, 1.16, 30.2], [-2.56, 4.08, 29.6], [-5.71, 4.08, 29.6], [-8.28, 5.6, 29.08], [-4.13, 2.61, 28.55], [-6.21, 5.85, 28.45], [-2.07, 5.85, 28.45], [-0.0, 3.21, 28.4], [-4.14, 0.26, 27.91], [-1.65, 1.78, 27.29], [-6.63, 1.78, 27.28]], "relaxed_positions_A": [[-2.07, 4.83, 7.21], [-4.14, 0.12, 8.07], [-2.07, 3.13, 8.12], [-4.14, 2.68, 7.92], [-2.07, 1.16, 9.28], [-2.07, 4.01, 9.88], [-4.14, 3.08, 11.17], [-2.07, 0.03, 10.96], [-4.14, 5.76, 11.0], [-2.07, 4.39, 12.48], [-2.07, 1.46, 12.48], [-4.14, 0.0, 13.94], [-2.07, 2.93, 13.94], [-4.14, 2.93, 13.94], [-2.07, 1.46, 15.4], [-2.07, 4.39, 15.4], [-4.14, 2.93, 16.87], [-2.07, 0.0, 16.87], [-4.14, 0.0, 16.87], [-2.07, 4.39, 18.33], [-2.07, 1.46, 18.33], [-4.14, 0.0, 19.79], [-2.07, 2.93, 19.79], [-4.14, 2.93, 19.79], [-2.07, 1.46, 21.26], [-2.07, 4.39, 21.26], [-4.14, 2.88, 22.58], [-2.12, 5.84, 22.74], [-4.14, 0.12, 22.44], [-2.45, 4.19, 24.0], [-2.31, 1.24, 24.39], [-4.14, 5.69, 25.53], [-2.05, 2.95, 25.6], [-4.14, 3.02, 26.12], [-1.61, 4.58, 26.79], [-6.21, 4.83, 7.21], [-8.28, 0.12, 8.07], [-6.21, 3.13, 8.12], [-8.28, 2.68, 7.92], [-6.21, 1.16, 9.28], [-6.21, 4.01, 9.88], [-0.0, 3.08, 11.17], [-6.21, 0.03, 10.96], [-8.28, 5.76, 11.0], [-6.21, 4.39, 12.48], [-6.21, 1.46, 12.48], [0.0, 0.0, 13.94], [-6.21, 2.93, 13.94], [0.0, 2.93, 13.94], [-6.21, 1.46, 15.4], [-6.21, 4.39, 15.4], [0.0, 2.93, 16.87], [-6.21, 0.0, 16.87], [0.0, 0.0, 16.87], [-6.21, 4.39, 18.33], [-6.21, 1.46, 18.33], [0.0, 0.0, 19.79], [-6.21, 2.93, 19.79], [0.0, 2.93, 19.79], [-6.21, 1.46, 21.26], [-6.21, 4.39, 21.26], [-8.28, 3.05, 22.59], [-6.16, 5.84, 22.74], [-8.28, 5.77, 22.9], [-5.83, 4.19, 24.0], [-5.97, 1.24, 24.39], [0.0, 0.23, 25.62], [-6.23, 2.95, 25.6], [0.0, 2.83, 25.08], [-6.67, 4.58, 26.79], [-2.24, 3.87, 46.56], [-6.03, 3.86, 46.56], [-8.28, 5.65, 46.1], [-4.13, 2.83, 45.76], [-6.23, 5.74, 45.64], [-2.05, 5.75, 45.64], [-8.28, 3.22, 45.82], [-4.14, 0.34, 45.38], [-1.61, 1.74, 44.62], [-6.68, 1.74, 44.61], [-1.71, 4.76, 43.79], [-6.57, 4.76, 43.78], [-4.14, 3.19, 43.48], [-8.28, 0.3, 42.95], [-6.22, 2.9, 42.84], [-2.06, 2.9, 42.83], [-4.14, 5.53, 42.72], [-8.28, 2.65, 42.19], [-2.6, 1.18, 41.68], [-5.67, 1.18, 41.68], [-2.57, 4.09, 41.09], [-5.71, 4.08, 41.08], [-8.27, 5.6, 40.61], [-4.14, 2.61, 40.04], [-6.21, 5.85, 39.95], [-2.07, 5.85, 39.96], [-8.27, 3.23, 39.87], [-4.14, 0.24, 39.3], [-1.57, 1.75, 38.82], [-6.71, 1.76, 38.83], [-1.57, 4.68, 38.21], [-6.7, 4.69, 38.21], [-4.14, 3.17, 37.73], [-8.27, 0.3, 37.17], [-6.21, 2.92, 37.08], [-2.07, 2.92, 37.08], [-4.14, 5.54, 36.99], [-8.27, 2.67, 36.43], [-2.57, 1.16, 35.95], [-5.71, 1.15, 35.95], [-2.57, 4.09, 35.34], [-5.71, 4.08, 35.34], [-8.27, 5.6, 34.86], [-4.14, 2.61, 34.3], [-6.21, 5.85, 34.21], [-2.07, 5.85, 34.21], [-8.27, 3.23, 34.12], [-4.14, 0.24, 33.56], [-1.57, 1.75, 33.08], [-6.71, 1.76, 33.08], [-1.57, 4.69, 32.47], [-6.71, 4.69, 32.47], [-4.14, 3.17, 31.98], [-8.28, 0.29, 31.42], [-6.2, 2.92, 31.35], [-2.07, 2.92, 31.35], [-4.14, 5.56, 31.23], [-8.28, 2.69, 30.71], [-2.54, 1.16, 30.21], [-5.74, 1.16, 30.21], [-2.55, 4.07, 29.61], [-5.72, 4.07, 29.6], [-8.28, 5.61, 29.09], [-4.14, 2.61, 28.56], [-6.21, 5.84, 28.46], [-2.07, 5.84, 28.46], [0.0, 3.21, 28.41], [-4.14, 0.25, 27.92], [-1.65, 1.78, 27.29], [-6.63, 1.78, 27.29]], "largest_force_eV_per_A": 0.01}, "notes_on_the_results": {"warnings": ["SrZrO₃'s bare levels, and so the dipole, are those of its partly filled plane, and may be far from a real surface's. So may the line-up, where the crystals hardly bond."]}, "run_times": ["structure search with the learned potential PET-MAD and D3 (140 atoms): 335 s on 16 vCPUs (AMD EPYC).", "r²SCAN+rVV10 potentials and edges of a bulk crystal in our DFT code, 2 runs (5 to 20 atoms): 4 to 13 s each on 16 vCPUs (AMD EPYC).", "HSE06 band edges of a bulk crystal in our DFT code (5 atoms): 7 s on 16 vCPUs (AMD EPYC).", "HSE06 band edges of a bulk crystal in our DFT code (20 atoms): 16 s on 60 vCPUs (AMD EPYC).", "r²SCAN+rVV10 relaxation of a slab in our DFT code, 3 runs (70 to 140 atoms): 48 to 397 s each on 16 vCPUs (AMD EPYC).", "r²SCAN+rVV10 single point of a slab in our DFT code, 3 runs (70 to 140 atoms): 41 to 199 s each on 16 vCPUs (AMD EPYC)."]}